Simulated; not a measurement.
{"formula": "RbPaOCl4", "space_group": "C2/m", "property": "orbital make-up of the electronic states", "method": {"name": "r²SCAN+rVV10, with Löwdin's projections of the states", "program": "our DFT code", "known_error": "In our tests on 61 crystals, our DFT code and VASP agreed within 0.05 eV on a centre and 1 point on a share nine times in ten, but another choice of orbitals often changes a share by 10 to 60% of itself, and typically moves a centre by 0.1 eV, or by 0.3 for an early metal's d and 0.7 for a metal's p."}, "notes": ["Our DFT code projects the states on free atoms' orbitals, made orthogonal by Löwdin's method, and our own script averages over energy, so counts and shares are approximate.", "A shell's centre is the mean energy of the middle 80% of its filled states, over all its element's atoms, and its marks are the means around their 10% and 90% points. Its count includes its share of the bonds, so a formally empty shell has one too.", "What a shell has below the lowest energy that is counted, as in the 2s bands of N, O and F, is left out, so its count can be short.", "Energies are from the valence-band top, and states are counted down to −12 eV, or −17 for Rb 4p. A shell may have gaps between its marks, so its centre is a mean and needn't be a level. Weight in a distant band can pull a mark far out, and the centre too.", "In reality the 5f states of Pa are much changed by spin–orbit coupling and by correlation, which are left out, so their figures are only a rough guide.", "The shares of the highest filled and the lowest empty state are means over any states that are degenerate with them. Those within 0.3 eV can differ, since a flatter band nearby can outweigh that state.", "The rest of the states lies in shells that aren't named, such as most elements' outer s, or in no orbital, as between the atoms. Most metals' empty p shells aren't projected on, so their neighbours' counts and shares take in part of that weight.", "The d shell of Pa is wide enough to take in part of the neighbours' states, so its weight in the filled states can be too high.", "These states are calculated without spin–orbit coupling, which would split Rb 4p.", "The remaining notes are on the crystal's structure and ground state.", "Few compounds of Pa have been made, so a missing competing phase is likelier than usual.", "Where empty 5f levels set the gap, that in r²SCAN+rVV10 can be far narrower than a hybrid functional's, and we haven't tested it against measurement.", "With spin–orbit coupling a gap in r²SCAN+rVV10 is usually too narrow, so it needn't be nearer the real one than the gap without."], "caution": "The crystal's structure or ground state is in some doubt; see the notes after the results.", "values": {"filled_shells": {"Rb 4p": {"electrons_per_atom": 6.0, "centre_eV": -8.4, "lower_mark_eV": -8.5, "upper_mark_eV": -8.3}, "Pa 6d": {"electrons_per_atom": 1.7, "centre_eV": -2.41, "lower_mark_eV": -3.5, "upper_mark_eV": -1.1}, "Pa 5f": {"electrons_per_atom": 1.5, "centre_eV": -1.4, "lower_mark_eV": -2.6, "upper_mark_eV": -0.5}, "O 2p": {"electrons_per_atom": 4.4, "centre_eV": -2.42, "lower_mark_eV": -3.7, "upper_mark_eV": -0.8}, "Cl 3p": {"electrons_per_atom": 5.3, "centre_eV": -1.04, "lower_mark_eV": -2.3, "upper_mark_eV": -0.3}}, "shares_within_0.3_eV_of_the_valence_band_top_percent": {"Cl 3p": 92, "O 2p": 4, "Pa 5f": 2, "the rest": 2}, "shares_within_0.3_eV_of_the_conduction_band_bottom_percent": {"Pa 5f": 97, "Cl 3p": 2, "the rest": 1}, "shares_of_the_highest_filled_state_percent": {"Cl 3p": 80, "O 2p": 12, "Pa 5f": 3, "the rest": 5}, "shares_of_the_lowest_empty_state_percent": {"Pa 5f": 99}}, "structure": {"cell": {"a": 12.089, "b": 4.167, "c": 7.931, "beta": 109.67}, "sites": [["Rb", "2a", 0, 0, 0], ["Pa", "2d", 0, 0.5, 0.5], ["O", "2c", 0, 0, 0.5], ["Cl", "4i", 0.3444, 0, 0.1784], ["Cl", "4i", 0.3503, 0, 0.6708]], "relaxed_in": "r²SCAN+rVV10", "starting_structure": "a guess, made by putting other elements into another crystal's structure, and relaxing or resizing it with learned potentials"}, "ground_state": {"method": "r²SCAN+rVV10", "program": "our DFT code", "energy_above_hull_meV_per_atom": 0, "magnetic_order": "none"}, "notes_on_the_results": {"notes": ["The highest energy at which Rb 4p holds most of the states is −8.29 eV, and the next band begins 3.60 eV above that.", "The remaining notes are on the crystal's structure and ground state.", "The crystal's strongest bonds, judged by their lengths, formed layers before its relaxation, and now form a three-dimensional network."]}, "run_times": {"this_property": ["Our DFT code, r²SCAN+rVV10 single point with density of states (7 atoms, 196 k-points, 1,568-point k-mesh for the density of states): 48 s on 16 vCPUs (Intel Xeon)."]}}